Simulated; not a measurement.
{"material": "Pmn2₁ Cu₂HgSiS₄(010) on P-3m1 ThCu₂P₂(10-11)", "family": "junctions of semiconductors and insulators", "design": {"substrate": "ThCu2P2", "film": "Cu2HgSiS4", "fit": 1}, "method": "One abrupt interface between two stoichiometric slabs in vacuum, at 0 K, with the film strained to the substrate. Indices are on the axes of each space group's standard setting. Each crystal was relaxed beforehand in r²SCAN+rVV10 in VASP. The learned potential PET-MAD ranked its faces and endings, and with D3 chose the arrangement, and but for magnetic metals and some other magnets set the film's thinning and inner displacements and each slab's far face, which DFT holds as they are. r²SCAN+rVV10 in our DFT code (PAW, 480 eV, dipole correction) relaxed up to 6 Å on each side of the interface, and the same atoms of each slab alone, for up to three pairs of endings. The values are those of the pair with the highest work of separation less the cost of its two cuts, which is the potential's less what the bare slabs gain in DFT. Band edges are those of the unstrained bulk crystals in HSE06, plus any spin–orbit shift from r²SCAN in VASP, lined up by the atoms' potentials in each slab's middle, and followed to the interface along any field there.", "check_against_measurements": {"summary": "The valence offsets were compared with published measurements on 103 pairs, whatever face was measured, and the conduction offsets on 40, many of them derived from measured gaps. They were 0.91 and 0.93 eV off (root mean square). Half of the valence offsets were within 0.38 eV, but 19 missed by over 1 eV, and the worst by 3.9 eV. Sorted afterwards, those with a face that is said to be made neutral by a partly filled plane, or with a warning of a field, did no better than predicting no change, and those with a gap of over 6 eV were about 1.2 eV off. The work and the dipole are unchecked. About a fifth of the library was added after this comparison: most of its magnets, ordered alloys and semimetals, every crystal of over 24 atoms, and those with Pr, Nd or a noble gas.", "properties": {"valence offset": {"bar": "missed, with a mean error in a change of 0.92 eV, against a bar of 0.35 and 1.76 for predicting no change", "least_change_taken_as_resolved": "0.95 eV"}, "conduction offset": {"bar": "missed, with a mean error in a change of 0.70 eV, against a bar of 0.35 and 1.42 for predicting no change", "least_change_taken_as_resolved": "0.95 eV"}}}, "warnings": ["Nothing tests how far the two crystals would react in time, or whether this interface could be grown. Other faces, endings or oxygen contents can give very different values."], "caution": "Some of these results are doubtful; see the notes after them.", "substrate": {"formula": "ThCu2P2", "space_group": "P-3m1", "lattice_lengths_A": [3.998, 3.998, 6.475], "face": "(10-11)", "cells_in_the_ending": 1, "outer_planes_before_relaxing": "Cu, ThP at 0.8 Å, P at 1.1 Å, Cu at 1.8 Å", "on_the_relaxed_bare_face": "each element's outermost atom lies at a depth of 0.0 Å for P, 0.1 Å for Cu and 0.3 Å for Th", "hse06_gap_eV": 0.35, "r2scan_rvv10_gap_without_spin_orbit_coupling_eV": 0.2, "spin_orbit_coupling_included": true, "bare_ionisation_energy_eV": 4.16, "bare_electron_affinity_eV": 3.81}, "film": {"formula": "Cu2HgSiS4", "space_group": "Pmn2_1", "lattice_lengths_A": [7.58, 6.42, 6.249], "face": "(010)", "cells_in_the_ending": 1, "outer_planes_before_relaxing": "Cu₂S₂, SiS at 0.9 Å, HgS at 1.2 Å", "on_the_relaxed_bare_face": "each element's outermost atom lies at a depth of 0.0 Å for S, 0.9 Å for Cu, 1.1 Å for Si and 1.4 Å for Hg", "note": "The lattice lengths are the unstrained crystal's, and the bare levels the strained film's.", "hse06_gap_eV": 1.64, "r2scan_rvv10_gap_without_spin_orbit_coupling_eV": 0.74, "spin_orbit_coupling_included": true, "bare_ionisation_energy_eV": 5.94, "bare_electron_affinity_eV": 4.3}, "fit": "2 cells of Cu₂HgSiS₄(010) on 3 of ThCu₂P₂(10-11), with [10-1] along [1-10-1], in 88.1 Å² and 248 atoms; the film is strained by −3.1% and −4.0% in the plane and +3.9% along its normal", "values": {"valence_offset_eV": -1.07, "conduction_offset_eV": 0.23, "work_of_separation_J_per_m2": 0.74, "shortest_distance_across_A": 2.21, "interface_dipole_eV": 0.71, "alignment": "straddling (type I), with the lower conduction edge in ThCu₂P₂ and the higher valence edge in ThCu₂P₂"}, "standard_errors": {}, "definitions": {"valence_offset_eV": "The film's valence edge less the substrate's.", "conduction_offset_eV": "The film's conduction edge less the substrate's.", "work_of_separation_J_per_m2": "The energy to part the interface into two relaxed slabs, with the film still strained.", "shortest_distance_across_A": "The shortest distance between an atom of the substrate and one of the film.", "interface_dipole_eV": "How far joining raises the film's levels against the substrate's, from where a common vacuum level puts them."}, "search": ["the learned potential PET-MAD, with D3's dispersion, relaxed 32 placings, and has a work of separation of 0.93 J/m² for this one", "ThCu₂P₂ ends, before relaxing and in one cell of its face, in Cu, ThP at 0.8 Å, P at 1.1 Å, Cu at 1.8 Å", "Cu₂HgSiS₄ ends, before relaxing and in one cell of its face, in Cu₂S₂, SiS at 0.9 Å, HgS at 1.2 Å"], "other_endings": [], "bonding": "shortest distance across 2.21 Å (Cu–P, the film's atom first); contacts within 1.17 times their covalent radii and 0.7 Å of both atoms' shortest: Cu–P 2.3 per nm² at 2.21–2.36 Å, Cu–Cu 1.1 per nm² at 2.79 Å, S–Th 3.4 per nm² at 2.94–3.14 Å, Cu–Th 1.1 per nm² at 3.63 Å", "structure": {"cell_A": [[-5.997, -7.343, 0.0], [5.997, -7.343, 0.0], [0.0, 0.0, 64.0]], "symbols": "Cu P Th P Cu Cu P Th P Cu Cu P Th P Cu Cu P Th P Cu Cu P Th P Cu Cu P Th P Cu Cu P Th P Cu Cu P Th P Cu Cu P Th P Cu Cu P Th P Cu Cu P Th P Cu Cu P Th P Cu Cu P Th P Cu Cu P Th P Cu Cu P Th P Cu Cu P Th P Cu Cu P Th P Cu Cu P Th P Cu Cu P Th P Cu Cu P Th P Cu Cu P Th P Cu Cu P Th P Cu Cu P Th P Cu Cu P Th P Cu S S Cu Cu S Si Hg S S Hg Si S Cu Cu S S S S Cu Cu S Si Hg S S Hg Si S Cu Cu S S S S Cu Cu S Si Hg S S Hg Si S Cu Cu S S S S Cu Cu S Si Hg S S Hg Si S Cu Cu S S S S Cu Cu S Si Hg S S Hg Si S Cu Cu S S S S Cu Cu S Si Hg S S Hg Si S Cu Cu S S S S Cu Cu S Si Hg S S Hg Si S Cu Cu S S S S Cu Cu S Si Hg S S Hg Si S Cu Cu S S", "substrate_atoms": 120, "positions_from_the_learned_potential_A": [[-0.0, -7.2, 7.62], [-2.0, -6.13, 7.47], [-0.0, -4.15, 7.71], [3.99, -9.45, 7.88], [-0.0, -1.01, 8.69], [-2.0, -5.57, 9.83], [-0.0, -4.49, 10.51], [4.0, -9.77, 10.75], [-0.0, -0.36, 10.95], [0.0, -6.63, 11.65], [-0.0, -3.99, 12.86], [-2.0, -2.9, 13.59], [0.0, -0.82, 13.78], [-0.0, -6.08, 13.98], [-2.0, -4.99, 14.71], [4.0, -9.7, 15.91], [0.0, -1.27, 16.64], [0.0, -6.53, 16.84], [-2.0, -4.45, 17.03], [0.0, -3.36, 17.76], [-0.0, -0.72, 18.97], [0.0, -6.98, 19.69], [-2.0, -4.9, 19.89], [-0.0, -2.82, 20.09], [4.0, -9.07, 20.81], [-0.0, -6.43, 22.02], [-2.0, -5.35, 22.75], [0.0, -3.26, 22.94], [4.0, -8.53, 23.14], [0.0, -0.1, 23.87], [-1.99, -4.8, 25.04], [0.01, -3.73, 25.76], [4.0, -9.0, 25.98], [-2.01, -6.91, 26.22], [0.02, -5.89, 26.88], [-0.07, -3.15, 28.03], [3.98, -9.36, 28.76], [-1.96, -7.3, 29.08], [0.02, -5.33, 29.18], [-1.98, -4.21, 29.5], [4.0, -7.2, 7.62], [2.0, -6.13, 7.47], [-2.0, -11.49, 7.71], [-4.0, -9.45, 7.88], [-2.0, -8.35, 8.69], [2.0, -5.57, 9.83], [-2.0, -11.83, 10.51], [-4.0, -9.77, 10.75], [-2.0, -7.7, 10.95], [4.0, -6.63, 11.65], [-2.0, -11.33, 12.86], [2.0, -2.9, 13.59], [-2.0, -8.16, 13.78], [4.0, -6.08, 13.98], [2.0, -4.99, 14.71], [-4.0, -9.7, 15.91], [-2.0, -8.61, 16.64], [4.0, -6.53, 16.84], [2.0, -4.45, 17.03], [-2.0, -10.7, 17.76], [-2.0, -8.07, 18.97], [4.0, -6.98, 19.69], [2.0, -4.9, 19.89], [-2.0, -10.16, 20.09], [-4.0, -9.07, 20.81], [4.0, -6.43, 22.02], [2.0, -5.35, 22.75], [-2.0, -10.61, 22.94], [-4.0, -8.53, 23.14], [-2.0, -7.44, 23.87], [2.0, -4.83, 25.06], [-2.0, -11.08, 25.73], [-4.0, -8.98, 26.0], [2.0, -6.97, 26.23], [3.99, -5.91, 26.81], [-1.94, -10.49, 27.96], [-4.01, -9.39, 28.8], [2.01, -7.36, 29.19], [4.0, -5.33, 29.08], [2.0, -4.29, 29.07], [-4.0, -7.2, 7.62], [-0.0, -13.48, 7.47], [2.0, -11.49, 7.71], [-0.0, -9.45, 7.88], [2.0, -8.35, 8.69], [0.0, -12.91, 9.83], [2.0, -11.83, 10.51], [-0.0, -9.77, 10.75], [2.0, -7.7, 10.95], [-4.0, -6.63, 11.65], [2.0, -11.33, 12.86], [0.0, -10.24, 13.59], [2.0, -8.16, 13.78], [-4.0, -6.08, 13.98], [0.0, -12.34, 14.71], [-0.0, -9.7, 15.91], [2.0, -8.61, 16.64], [-4.0, -6.53, 16.84], [-0.0, -11.79, 17.03], [2.0, -10.7, 17.76], [2.0, -8.07, 18.97], [-4.0, -6.98, 19.69], [0.0, -12.24, 19.89], [2.0, -10.16, 20.09], [0.0, -9.07, 20.81], [-4.0, -6.43, 22.02], [0.0, -12.69, 22.75], [2.0, -10.61, 22.94], [-0.0, -8.53, 23.14], [2.0, -7.44, 23.87], [0.0, -12.17, 25.06], [2.0, -11.11, 25.81], [0.0, -8.99, 25.96], [0.02, -14.29, 26.28], [-4.01, -5.85, 27.06], [2.0, -10.46, 28.08], [-0.01, -9.35, 28.72], [5.96, -7.33, 29.21], [-4.02, -5.32, 29.56], [-0.03, -11.55, 29.41], [1.7, -6.87, 56.53], [1.7, -10.86, 56.51], [-0.29, -7.05, 55.61], [-0.29, -10.71, 55.6], [-1.47, -5.21, 55.8], [2.42, -5.2, 55.45], [-3.71, -8.85, 55.09], [-1.16, -8.88, 54.77], [2.02, -5.21, 53.32], [-0.51, -5.2, 53.32], [-0.53, -8.87, 52.74], [1.59, -8.88, 52.65], [-3.5, -6.95, 51.92], [2.49, -3.47, 51.91], [-1.26, -7.14, 51.76], [-1.27, -10.6, 51.75], [1.75, -6.87, 49.76], [1.75, -10.89, 49.75], [-0.48, -7.1, 49.63], [-0.48, -10.66, 49.63], [-1.39, -5.21, 48.82], [2.5, -5.21, 48.66], [-3.49, -8.87, 48.4], [-0.99, -8.88, 48.28], [2.01, -5.21, 46.57], [-0.49, -5.2, 46.46], [-0.5, -8.88, 46.2], [1.61, -8.88, 46.04], [-3.48, -6.98, 45.23], [2.51, -3.43, 45.22], [-1.25, -7.22, 45.1], [-1.25, -10.54, 45.1], [1.75, -6.87, 43.09], [1.75, -10.89, 43.08], [-0.48, -7.1, 42.96], [-0.48, -10.66, 42.96], [-1.39, -5.21, 42.15], [2.5, -5.21, 41.99], [-3.49, -8.87, 41.73], [-0.99, -8.88, 41.61], [2.01, -5.21, 39.9], [-0.49, -5.2, 39.78], [-0.5, -8.88, 39.52], [1.61, -8.88, 39.36], [-3.48, -6.98, 38.56], [2.51, -3.43, 38.55], [-1.25, -7.22, 38.43], [-1.25, -10.54, 38.43], [1.72, -6.89, 36.46], [1.78, -10.82, 36.43], [-0.51, -7.19, 36.26], [-0.45, -10.66, 36.31], [-1.43, -5.26, 35.53], [2.47, -5.21, 35.43], [-3.28, -8.89, 35.01], [-0.76, -8.92, 34.72], [2.05, -5.11, 33.34], [-0.4, -5.03, 33.25], [-0.63, -8.82, 32.57], [1.36, -8.76, 31.72], [-3.82, -6.57, 31.58], [-3.52, -9.67, 30.94], [-1.54, -7.02, 31.91], [-1.49, -10.49, 31.6], [-4.3, -6.87, 56.53], [1.7, -3.52, 56.51], [5.7, -7.05, 55.61], [-0.29, -3.37, 55.6], [-1.47, -12.55, 55.8], [-3.57, -5.2, 55.45], [2.28, -8.85, 55.09], [-1.16, -1.53, 54.77], [-3.98, -5.21, 53.32], [-0.51, -12.54, 53.32], [-0.53, -1.53, 52.74], [-4.41, -8.88, 52.65], [2.5, -6.95, 51.92], [2.49, -10.81, 51.91], [4.74, -7.14, 51.76], [-1.27, -3.26, 51.75], [-4.25, -6.87, 49.76], [1.75, -3.55, 49.75], [5.51, -7.1, 49.63], [-0.48, -3.31, 49.63], [-1.39, -12.55, 48.82], [-3.5, -5.21, 48.66], [2.51, -8.87, 48.4], [-0.99, -1.54, 48.28], [-3.98, -5.21, 46.57], [-0.49, -12.55, 46.46], [-0.5, -1.54, 46.2], [-4.39, -8.88, 46.04], [2.52, -6.98, 45.23], [2.51, -10.78, 45.22], [4.75, -7.22, 45.1], [-1.25, -3.2, 45.1], [-4.25, -6.87, 43.09], [1.75, -3.55, 43.08], [5.51, -7.1, 42.96], [-0.48, -3.31, 42.96], [-1.39, -12.55, 42.15], [-3.5, -5.21, 41.99], [2.51, -8.87, 41.73], [-0.99, -1.54, 41.61], [-3.98, -5.21, 39.9], [-0.49, -12.55, 39.78], [-0.5, -1.54, 39.52], [-4.39, -8.88, 39.36], [2.52, -6.98, 38.56], [2.51, -10.78, 38.55], [4.75, -7.22, 38.43], [-1.25, -3.2, 38.43], [-4.23, -6.91, 36.39], [1.76, -3.47, 36.41], [5.53, -7.14, 36.3], [-0.49, -3.35, 36.29], [-1.4, -12.56, 35.57], [-3.55, -5.18, 35.38], [2.43, -8.83, 34.81], [-0.93, -1.55, 34.98], [1.83, -12.35, 33.32], [-0.74, -12.29, 33.19], [-0.56, -1.49, 32.9], [-4.46, -8.58, 32.64], [2.45, -7.19, 32.73], [2.57, -10.37, 32.63], [4.6, -7.17, 31.82], [-1.33, -3.19, 31.86]], "relaxed_positions_A": [[-0.0, -7.2, 7.62], [-2.0, -6.13, 7.47], [-0.0, -4.15, 7.71], [3.99, -9.45, 7.88], [-0.0, -1.01, 8.69], [-2.0, -5.57, 9.83], [-0.0, -4.49, 10.51], [4.0, -9.77, 10.75], [-0.0, -0.36, 10.95], [0.0, -6.63, 11.65], [0.0, -3.99, 12.86], [-2.0, -2.9, 13.59], [0.0, -0.82, 13.78], [0.0, -6.08, 13.98], [-2.0, -4.99, 14.71], [4.0, -9.7, 15.91], [0.0, -1.27, 16.64], [0.0, -6.53, 16.84], [-2.0, -4.45, 17.03], [0.0, -3.36, 17.76], [0.0, -0.72, 18.97], [0.0, -6.98, 19.69], [-2.0, -4.9, 19.89], [0.0, -2.82, 20.09], [4.0, -9.07, 20.81], [0.0, -6.43, 22.02], [-2.0, -5.35, 22.75], [0.0, -3.26, 22.94], [4.0, -8.53, 23.14], [0.0, -0.1, 23.87], [-1.99, -4.83, 25.07], [0.0, -3.73, 25.78], [3.99, -8.99, 25.98], [-2.01, -6.91, 26.22], [0.01, -5.85, 26.9], [-0.04, -3.17, 28.08], [3.96, -9.38, 28.8], [-1.94, -7.34, 29.09], [0.0, -5.31, 29.22], [-2.03, -4.27, 29.3], [4.0, -7.2, 7.62], [2.0, -6.13, 7.47], [-2.0, -11.49, 7.71], [-4.0, -9.45, 7.88], [-2.0, -8.35, 8.69], [2.0, -5.57, 9.83], [-2.0, -11.83, 10.51], [-4.0, -9.77, 10.75], [-2.0, -7.7, 10.95], [4.0, -6.63, 11.65], [-2.0, -11.33, 12.86], [2.0, -2.9, 13.59], [-2.0, -8.16, 13.78], [4.0, -6.08, 13.98], [2.0, -4.99, 14.71], [-4.0, -9.7, 15.91], [-2.0, -8.61, 16.64], [4.0, -6.53, 16.84], [2.0, -4.45, 17.03], [-2.0, -10.7, 17.76], [-2.0, -8.07, 18.97], [4.0, -6.98, 19.69], [2.0, -4.9, 19.89], [-2.0, -10.16, 20.09], [-4.0, -9.07, 20.81], [4.0, -6.43, 22.02], [2.0, -5.35, 22.75], [-2.0, -10.61, 22.94], [-4.0, -8.53, 23.14], [-2.0, -7.44, 23.87], [2.0, -4.83, 25.07], [-2.0, -11.08, 25.76], [-4.0, -8.98, 25.99], [2.0, -6.93, 26.2], [3.99, -5.87, 26.88], [-1.98, -10.52, 28.03], [-4.0, -9.42, 28.82], [1.98, -7.35, 29.12], [3.98, -5.32, 29.17], [1.99, -4.29, 29.22], [-4.0, -7.2, 7.62], [-0.0, -13.48, 7.47], [2.0, -11.49, 7.71], [-0.0, -9.45, 7.88], [2.0, -8.35, 8.69], [0.0, -12.91, 9.83], [2.0, -11.83, 10.51], [-0.0, -9.77, 10.75], [2.0, -7.7, 10.95], [-4.0, -6.63, 11.65], [2.0, -11.33, 12.86], [0.0, -10.24, 13.59], [2.0, -8.16, 13.78], [-4.0, -6.08, 13.98], [0.0, -12.34, 14.71], [0.0, -9.7, 15.91], [2.0, -8.61, 16.64], [-4.0, -6.53, 16.84], [0.0, -11.79, 17.03], [2.0, -10.7, 17.76], [2.0, -8.07, 18.97], [-4.0, -6.98, 19.69], [0.0, -12.24, 19.89], [2.0, -10.16, 20.09], [0.0, -9.07, 20.81], [-4.0, -6.43, 22.02], [0.0, -12.69, 22.75], [2.0, -10.61, 22.94], [0.0, -8.53, 23.14], [2.0, -7.44, 23.87], [-0.0, -12.19, 25.08], [2.0, -11.12, 25.82], [0.01, -8.99, 25.97], [0.01, -14.27, 26.27], [-4.01, -5.86, 27.01], [1.98, -10.5, 28.12], [-0.0, -9.4, 28.78], [5.93, -7.36, 29.2], [-4.02, -5.35, 29.51], [-0.01, -11.62, 29.31], [1.71, -6.77, 56.6], [1.72, -10.76, 56.59], [-0.28, -6.95, 55.68], [-0.28, -10.61, 55.67], [-1.45, -5.11, 55.87], [2.44, -5.1, 55.52], [-3.7, -8.75, 55.16], [-1.14, -8.78, 54.85], [2.04, -5.11, 53.39], [-0.5, -5.1, 53.39], [-0.52, -8.77, 52.81], [1.6, -8.78, 52.72], [-3.48, -6.85, 52.0], [2.51, -3.37, 51.99], [-1.24, -7.04, 51.83], [-1.25, -10.5, 51.82], [1.76, -6.77, 49.83], [1.76, -10.79, 49.82], [-0.47, -7.0, 49.71], [-0.47, -10.56, 49.7], [-1.37, -5.11, 48.89], [2.51, -5.11, 48.73], [-3.47, -8.77, 48.48], [-0.97, -8.78, 48.36], [2.03, -5.11, 46.65], [-0.47, -5.1, 46.53], [-0.48, -8.78, 46.27], [1.63, -8.78, 46.11], [-3.46, -6.88, 45.3], [2.53, -3.33, 45.29], [-1.23, -7.12, 45.18], [-1.24, -10.44, 45.18], [1.76, -6.77, 43.16], [1.76, -10.79, 43.15], [-0.47, -7.0, 43.03], [-0.47, -10.56, 43.03], [-1.37, -5.11, 42.22], [2.51, -5.11, 42.06], [-3.47, -8.77, 41.81], [-0.97, -8.78, 41.68], [2.03, -5.11, 39.97], [-0.47, -5.1, 39.86], [-0.48, -8.78, 39.6], [1.63, -8.78, 39.44], [-3.46, -6.88, 38.63], [2.53, -3.33, 38.62], [-1.23, -7.12, 38.5], [-1.24, -10.44, 38.5], [1.76, -6.82, 36.51], [1.78, -10.74, 36.49], [-0.49, -7.04, 36.34], [-0.46, -10.59, 36.38], [-1.41, -5.14, 35.57], [2.5, -5.13, 35.48], [-3.28, -8.84, 35.1], [-0.74, -8.81, 34.85], [2.05, -5.01, 33.41], [-0.41, -5.0, 33.25], [-0.67, -8.75, 32.69], [1.36, -8.73, 31.88], [-3.79, -6.49, 31.57], [-3.68, -9.51, 31.01], [-1.51, -6.96, 31.97], [-1.6, -10.36, 31.73], [-4.28, -6.77, 56.6], [1.72, -3.42, 56.59], [5.72, -6.95, 55.68], [-0.28, -3.27, 55.67], [-1.45, -12.45, 55.87], [-3.56, -5.1, 55.52], [2.3, -8.75, 55.16], [-1.14, -1.43, 54.85], [-3.96, -5.11, 53.39], [-0.5, -12.44, 53.39], [-0.52, -1.43, 52.81], [-4.39, -8.78, 52.72], [2.51, -6.85, 52.0], [2.51, -10.71, 51.99], [4.75, -7.04, 51.83], [-1.25, -3.16, 51.82], [-4.23, -6.77, 49.83], [1.76, -3.45, 49.82], [5.53, -7.0, 49.71], [-0.47, -3.21, 49.7], [-1.37, -12.45, 48.89], [-3.48, -5.11, 48.73], [2.52, -8.77, 48.48], [-0.97, -1.44, 48.36], [-3.97, -5.11, 46.65], [-0.47, -12.45, 46.53], [-0.48, -1.44, 46.27], [-4.37, -8.78, 46.11], [2.54, -6.88, 45.3], [2.53, -10.68, 45.29], [4.77, -7.12, 45.18], [-1.24, -3.1, 45.18], [-4.23, -6.77, 43.16], [1.76, -3.45, 43.15], [5.53, -7.0, 43.03], [-0.47, -3.21, 43.03], [-1.37, -12.45, 42.22], [-3.48, -5.11, 42.06], [2.52, -8.77, 41.81], [-0.97, -1.44, 41.68], [-3.97, -5.11, 39.97], [-0.47, -12.45, 39.86], [-0.48, -1.44, 39.6], [-4.37, -8.78, 39.44], [2.54, -6.88, 38.63], [2.53, -10.68, 38.62], [4.77, -7.12, 38.5], [-1.24, -3.1, 38.5], [-4.21, -6.82, 36.47], [1.76, -3.41, 36.49], [5.56, -7.01, 36.36], [-0.47, -3.24, 36.34], [-1.37, -12.47, 35.57], [-3.52, -5.1, 35.43], [2.4, -8.77, 34.85], [-1.01, -1.44, 35.1], [1.87, -12.3, 33.37], [-0.68, -12.22, 33.12], [-0.53, -1.4, 33.03], [-4.43, -8.46, 32.81], [2.48, -7.07, 32.71], [2.62, -10.36, 32.6], [4.64, -7.1, 31.93], [-1.23, -3.06, 31.93]], "largest_force_eV_per_A": 0.129}, "notes_on_the_results": {"warnings": ["The joined cell has rearranged, moving an atom of Cu in Cu₂HgSiS₄ by 1.5 Å, and another search could end elsewhere."]}, "run_times": ["structure search with the learned potential PET-MAD and D3 (248 atoms): 372 s on 16 vCPUs (Intel Xeon).", "r²SCAN+rVV10 potentials and edges of a bulk crystal in our DFT code, 2 runs (5 to 16 atoms): 8 s each on 16 vCPUs (AMD EPYC).", "HSE06 band edges of a bulk crystal in our DFT code, 2 runs (5 to 16 atoms): 9 to 13 s each on 16 vCPUs (AMD EPYC, Intel Xeon).", "r²SCAN+rVV10 relaxation of a slab in our DFT code, 3 runs (120 to 248 atoms): 115 to 2,975 s each on 16 vCPUs (AMD EPYC, Intel Xeon).", "r²SCAN+rVV10 single point of a slab in our DFT code, 3 runs (120 to 248 atoms): 29 to 415 s each on 16 vCPUs (AMD EPYC, Intel Xeon)."]}